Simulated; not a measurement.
{"series": "Solutes and the host's own atoms diffusing along the Σ13 (431)[-111] symmetric tilt boundary of Cu (fcc)", "what_changes": "the moving element", "about": "These values are gathered from the members' own records, and the series may have further members that aren't given here. A pair of members is compared in the methods that have both. The methods disagree on it if two put it in opposite orders, each by more than any stated margin, and it's otherwise too close to tell if one is within that margin. Signs are counted likewise. A percentage is null where the mean size is within the margin. Agreement between methods doesn't show that they're right.", "quantities": [{"quantity": "activation energy in the easiest direction, in eV", "methods_and_checks": [{"for": ["H", "C", "N", "O", "Mg", "Al", "Si", "P", "S", "Cl", "Ti", "Ni", "Cu's own atoms", "Zn", "Zr", "Ru", "Pd", "Ag", "In", "Ta"], "about": "r²SCAN forms and saddles in the DFT code, from a learned potential's search, with the other methods as single points on those structures, scaled to their own lattices. They're at 0 K, with one defect in a small periodic cell. Each activation energy counts from the lowest state in its own cell, so a boundary that binds the mover can have a higher one than the crystal and still carry more. H, B, C, N and O were made to travel only as interstitials. This sort missed its lab check, of activation energies in metals. Differences between guests in one metal were off by 0.41 eV, or 148% of their measured size. Differences between metals' self-diffusion were off by 0.50 eV, or 54% of their measured size. Most guests' measurements are of the triple product, which includes segregation, and were compared with the route's top over the guest in the perfect crystal. The median of three of our higher-energy boundaries stood for a polycrystal. Each was taken in its easiest direction, though a real polycrystal needs the harder ones too."}, {"for": ["Mn", "Co"], "about": "r²SCAN forms and saddles in the DFT code, from a learned potential's search, with the other methods as single points on those structures, scaled to their own lattices. They're at 0 K, with one defect in a small periodic cell. Each activation energy counts from the lowest state in its own cell, so a boundary that binds the mover can have a higher one than the crystal and still carry more. H, B, C, N and O were made to travel only as interstitials. This sort missed its lab check, of activation energies in metals. Differences between guests in one metal were off by 0.41 eV, or 148% of their measured size. Differences between metals' self-diffusion were off by 0.50 eV, or 54% of their measured size. Most guests' measurements are of the triple product, which includes segregation, and were compared with the route's top over the guest in the perfect crystal. The median of three of our higher-energy boundaries stood for a polycrystal. Each was taken in its easiest direction, though a real polycrystal needs the harder ones too."}], "members": [{"member": "H", "r²SCAN": 0.18, "PBEsol": 0.16, "RPBE": 0.17}, {"member": "C", "r²SCAN": 0.84, "PBEsol": 0.91, "RPBE": 0.7}, {"member": "N", "r²SCAN": 0.57, "PBEsol": 0.6, "RPBE": 0.44}, {"member": "O", "r²SCAN": 0.62, "PBEsol": 0.63, "RPBE": 0.54}, {"member": "Mg", "r²SCAN": 1.53, "PBEsol": 1.62, "RPBE": 1.33}, {"member": "Al", "r²SCAN": 1.41, "PBEsol": 1.53, "RPBE": 1.19}, {"member": "Si", "r²SCAN": 1.26, "PBEsol": 1.35, "RPBE": 1.11}, {"member": "P", "r²SCAN": 1.29, "PBEsol": 1.35, "RPBE": 1.13}, {"member": "S", "note": "For S as an interstitial, or on a site beside an interstitial Cu atom, at the boundary: its highest hop along [-111] moves 4 atoms at once, by 8.5 Å in all, in a cell only 9.8 Å wide, so its barrier may depend on that width.", "r²SCAN": 1.28, "PBEsol": 1.31, "RPBE": 1.1}, {"member": "Cl", "r²SCAN": 1.24, "PBEsol": 1.37, "RPBE": 1.11}, {"member": "Ti", "r²SCAN": 1.71, "PBEsol": 1.82, "RPBE": 1.5}, {"member": "Mn", "r²SCAN": 1.53, "PBEsol": 1.62, "RPBE": 1.33}, {"member": "Co", "r²SCAN": 1.38, "PBEsol": 1.48, "RPBE": 1.2}, {"member": "Ni", "r²SCAN": 1.33, "PBEsol": 1.44, "RPBE": 1.16}, {"member": "Cu's own atoms", "r²SCAN": 1.12, "PBEsol": 1.18, "RPBE": 0.96}, {"member": "Zn", "note": "For Zn as an interstitial, or on a site beside an interstitial Cu atom, at the boundary: its highest hop along [-111] moves 5 atoms at once, by 9.1 Å in all, in a cell only 9.8 Å wide, so its barrier may depend on that width.", "r²SCAN": 1.35, "PBEsol": 1.44, "RPBE": 1.2}, {"member": "Zr", "note": "For Zr as an interstitial, or on a site beside an interstitial Cu atom, at the boundary: at its highest point in either direction the two sides have sheared by 0.4 Å, which one defect couldn't do to a wide boundary, so that barrier may depend on the cell's width.", "r²SCAN": 1.64, "PBEsol": 1.76, "RPBE": 1.41}, {"member": "Ru", "r²SCAN": 1.7, "PBEsol": 1.78, "RPBE": 1.38}, {"member": "Pd", "note": "For Pd as an interstitial, or on a site beside an interstitial Cu atom, at the boundary: in this narrow cell it can travel through its periodic image, by a closed row of displaced atoms or by leaving a part of itself behind, which is no lone defect's route. Such forms, and the hops whose proposed paths do so, were set aside. ", "r²SCAN": 1.61, "PBEsol": 1.7, "RPBE": 1.37}, {"member": "Ag", "r²SCAN": 1.53, "PBEsol": 1.67, "RPBE": 1.31}, {"member": "In", "r²SCAN": 1.46, "PBEsol": 1.55, "RPBE": 1.27}, {"member": "Ta", "note": "For Ta in place of Cu, with one Cu vacancy, at the boundary: its highest hop along [-111] moves 4 atoms at once, by 9.1 Å in all, in a cell only 9.8 Å wide, so its barrier may depend on that width.", "r²SCAN": 1.81, "PBEsol": 1.92, "RPBE": 1.6}], "agreement": {"margin": 0.05, "PBEsol against r²SCAN": {"on_each_member's_sign": {"agree": 22, "disagree": 0}, "on_each_pair's_order": {"agree": 210, "disagree": 0, "too_close_to_tell": 21}, "mean_difference": 0.0818, "mean_absolute_difference_as_percent_of_the_mean_size": 6.5, "mean_absolute_difference_in_changes_between_members_as_percent_of_their_mean_size": 10.1}, "RPBE against r²SCAN": {"on_each_member's_sign": {"agree": 22, "disagree": 0}, "on_each_pair's_order": {"agree": 201, "disagree": 0, "too_close_to_tell": 30}, "mean_difference": -0.176, "mean_absolute_difference_as_percent_of_the_mean_size": 13.7, "mean_absolute_difference_in_changes_between_members_as_percent_of_their_mean_size": 15.2}}}, {"quantity": "segregation energy of the lowest state, in eV (negative where it's bound)", "methods_and_checks": [{"for": ["H", "C", "N", "O", "Mg", "Al", "Si", "P", "S", "Cl", "Ti", "Ni", "Zn", "Zr", "Ru", "Pd", "Ag", "In", "Ta"], "about": "r²SCAN forms and saddles in the DFT code, from a learned potential's search, with the other methods as single points on those structures, scaled to their own lattices. They're at 0 K, with one defect in a small periodic cell. Each activation energy counts from the lowest state in its own cell, so a boundary that binds the mover can have a higher one than the crystal and still carry more. H, B, C, N and O were made to travel only as interstitials. This sort missed its lab check, of activation energies in metals. Differences between guests in one metal were off by 0.41 eV, or 148% of their measured size. Differences between metals' self-diffusion were off by 0.50 eV, or 54% of their measured size. Most guests' measurements are of the triple product, which includes segregation, and were compared with the route's top over the guest in the perfect crystal. The median of three of our higher-energy boundaries stood for a polycrystal. Each was taken in its easiest direction, though a real polycrystal needs the harder ones too."}, {"for": ["Mn", "Co"], "about": "r²SCAN forms and saddles in the DFT code, from a learned potential's search, with the other methods as single points on those structures, scaled to their own lattices. They're at 0 K, with one defect in a small periodic cell. Each activation energy counts from the lowest state in its own cell, so a boundary that binds the mover can have a higher one than the crystal and still carry more. H, B, C, N and O were made to travel only as interstitials. This sort missed its lab check, of activation energies in metals. Differences between guests in one metal were off by 0.41 eV, or 148% of their measured size. Differences between metals' self-diffusion were off by 0.50 eV, or 54% of their measured size. Most guests' measurements are of the triple product, which includes segregation, and were compared with the route's top over the guest in the perfect crystal. The median of three of our higher-energy boundaries stood for a polycrystal. Each was taken in its easiest direction, though a real polycrystal needs the harder ones too."}], "members": [{"member": "H", "r²SCAN": -0.2, "PBEsol": -0.18, "RPBE": -0.16}, {"member": "C", "r²SCAN": -0.86, "PBEsol": -0.9, "RPBE": -0.61}, {"member": "N", "r²SCAN": -0.75, "PBEsol": -0.76, "RPBE": -0.54}, {"member": "O", "r²SCAN": -1.21, "PBEsol": -1.24, "RPBE": -1.05}, {"member": "Mg", "r²SCAN": -0.76, "PBEsol": -0.79, "RPBE": -0.64}, {"member": "Al", "r²SCAN": -0.18, "PBEsol": -0.24, "RPBE": -0.11}, {"member": "Si", "r²SCAN": -0.36, "PBEsol": -0.36, "RPBE": -0.36}, {"member": "P", "r²SCAN": -0.87, "PBEsol": -0.83, "RPBE": -0.77}, {"member": "S", "note": "For S as an interstitial, or on a site beside an interstitial Cu atom, at the boundary: its highest hop along [-111] moves 4 atoms at once, by 8.5 Å in all, in a cell only 9.8 Å wide, so its barrier may depend on that width.", "r²SCAN": -1.09, "PBEsol": -1.01, "RPBE": -0.93}, {"member": "Cl", "r²SCAN": -1.25, "PBEsol": -1.12, "RPBE": -1.1}, {"member": "Ti", "r²SCAN": -0.64, "PBEsol": -0.64, "RPBE": -0.49}, {"member": "Mn", "r²SCAN": -0.43, "PBEsol": -0.28, "RPBE": -0.27}, {"member": "Co", "r²SCAN": 0.0, "PBEsol": 0.03, "RPBE": 0.01}, {"member": "Ni", "r²SCAN": 0.02, "PBEsol": 0.02, "RPBE": 0.02}, {"member": "Zn", "note": "For Zn as an interstitial, or on a site beside an interstitial Cu atom, at the boundary: its highest hop along [-111] moves 5 atoms at once, by 9.1 Å in all, in a cell only 9.8 Å wide, so its barrier may depend on that width.", "r²SCAN": -0.19, "PBEsol": -0.2, "RPBE": -0.18}, {"member": "Zr", "note": "For Zr as an interstitial, or on a site beside an interstitial Cu atom, at the boundary: at its highest point in either direction the two sides have sheared by 0.4 Å, which one defect couldn't do to a wide boundary, so that barrier may depend on the cell's width.", "r²SCAN": -1.41, "PBEsol": -1.39, "RPBE": -1.12}, {"member": "Ru", "r²SCAN": -0.12, "PBEsol": -0.12, "RPBE": 0.01}, {"member": "Pd", "note": "For Pd as an interstitial, or on a site beside an interstitial Cu atom, at the boundary: in this narrow cell it can travel through its periodic image, by a closed row of displaced atoms or by leaving a part of itself behind, which is no lone defect's route. Such forms, and the hops whose proposed paths do so, were set aside. ", "r²SCAN": -0.33, "PBEsol": -0.31, "RPBE": -0.23}, {"member": "Ag", "r²SCAN": -0.64, "PBEsol": -0.61, "RPBE": -0.53}, {"member": "In", "r²SCAN": -0.92, "PBEsol": -0.94, "RPBE": -0.78}, {"member": "Ta", "note": "For Ta in place of Cu, with one Cu vacancy, at the boundary: its highest hop along [-111] moves 4 atoms at once, by 9.1 Å in all, in a cell only 9.8 Å wide, so its barrier may depend on that width.", "r²SCAN": -0.8, "PBEsol": -0.82, "RPBE": -0.57}], "agreement": {"margin": 0.05, "PBEsol against r²SCAN": {"on_each_member's_sign": {"agree": 19, "disagree": 0, "too_close_to_tell": 2}, "on_each_pair's_order": {"agree": 192, "disagree": 1, "too_close_to_tell": 17}, "mean_difference": 0.0143, "mean_absolute_difference_as_percent_of_the_mean_size": 5.7, "mean_absolute_difference_in_changes_between_members_as_percent_of_their_mean_size": 11.0}, "RPBE against r²SCAN": {"on_each_member's_sign": {"agree": 18, "disagree": 0, "too_close_to_tell": 3}, "on_each_pair's_order": {"agree": 187, "disagree": 1, "too_close_to_tell": 22}, "mean_difference": 0.123, "mean_absolute_difference_as_percent_of_the_mean_size": 19.9, "mean_absolute_difference_in_changes_between_members_as_percent_of_their_mean_size": 19.0}}}, {"quantity": "activation energy in the easiest direction less the perfect crystal's, in eV", "methods_and_checks": [{"for": ["H", "C", "N", "O", "Mg", "Al", "Si", "P", "S", "Cl", "Ti", "Ni", "Cu's own atoms", "Zn", "Zr", "Ru", "Pd", "Ag", "In", "Ta"], "about": "r²SCAN forms and saddles in the DFT code, from a learned potential's search, with the other methods as single points on those structures, scaled to their own lattices. They're at 0 K, with one defect in a small periodic cell. Each activation energy counts from the lowest state in its own cell, so a boundary that binds the mover can have a higher one than the crystal and still carry more. H, B, C, N and O were made to travel only as interstitials. This sort missed its lab check, of activation energies in metals. Differences between guests in one metal were off by 0.41 eV, or 148% of their measured size. Differences between metals' self-diffusion were off by 0.50 eV, or 54% of their measured size. Most guests' measurements are of the triple product, which includes segregation, and were compared with the route's top over the guest in the perfect crystal. The median of three of our higher-energy boundaries stood for a polycrystal. Each was taken in its easiest direction, though a real polycrystal needs the harder ones too."}, {"for": ["Mn", "Co"], "about": "r²SCAN forms and saddles in the DFT code, from a learned potential's search, with the other methods as single points on those structures, scaled to their own lattices. They're at 0 K, with one defect in a small periodic cell. Each activation energy counts from the lowest state in its own cell, so a boundary that binds the mover can have a higher one than the crystal and still carry more. H, B, C, N and O were made to travel only as interstitials. This sort missed its lab check, of activation energies in metals. Differences between guests in one metal were off by 0.41 eV, or 148% of their measured size. Differences between metals' self-diffusion were off by 0.50 eV, or 54% of their measured size. Most guests' measurements are of the triple product, which includes segregation, and were compared with the route's top over the guest in the perfect crystal. The median of three of our higher-energy boundaries stood for a polycrystal. Each was taken in its easiest direction, though a real polycrystal needs the harder ones too."}], "members": [{"member": "H", "r²SCAN": -0.18, "PBEsol": -0.24, "RPBE": -0.15}, {"member": "C", "r²SCAN": -0.32, "PBEsol": -0.29, "RPBE": -0.35}, {"member": "N", "r²SCAN": -0.51, "PBEsol": -0.48, "RPBE": -0.42}, {"member": "O", "r²SCAN": 0.02, "PBEsol": 0.06, "RPBE": 0.07}, {"member": "Mg", "r²SCAN": -0.26, "PBEsol": -0.26, "RPBE": -0.22}, {"member": "Al", "r²SCAN": -0.47, "PBEsol": -0.45, "RPBE": -0.44}, {"member": "Si", "r²SCAN": -0.56, "PBEsol": -0.52, "RPBE": -0.45}, {"member": "P", "r²SCAN": -0.21, "PBEsol": -0.29, "RPBE": -0.17}, {"member": "S", "note": "For S as an interstitial, or on a site beside an interstitial Cu atom, at the boundary: its highest hop along [-111] moves 4 atoms at once, by 8.5 Å in all, in a cell only 9.8 Å wide, so its barrier may depend on that width.", "r²SCAN": -0.19, "PBEsol": -0.3, "RPBE": -0.18}, {"member": "Cl", "r²SCAN": -0.2, "PBEsol": -0.23, "RPBE": -0.14}, {"member": "Ti", "r²SCAN": -0.16, "PBEsol": -0.16, "RPBE": -0.11}, {"member": "Mn", "r²SCAN": -0.36, "PBEsol": -0.41, "RPBE": -0.31}, {"member": "Co", "r²SCAN": -0.61, "PBEsol": -0.88, "RPBE": -0.65}, {"member": "Ni", "r²SCAN": -0.95, "PBEsol": -0.94, "RPBE": -0.82}, {"member": "Cu's own atoms", "r²SCAN": -0.84, "PBEsol": -0.89, "RPBE": -0.73}, {"member": "Zn", "note": "For Zn as an interstitial, or on a site beside an interstitial Cu atom, at the boundary: its highest hop along [-111] moves 5 atoms at once, by 9.1 Å in all, in a cell only 9.8 Å wide, so its barrier may depend on that width.", "r²SCAN": -0.56, "PBEsol": -0.57, "RPBE": -0.44}, {"member": "Zr", "note": "For Zr as an interstitial, or on a site beside an interstitial Cu atom, at the boundary: at its highest point in either direction the two sides have sheared by 0.4 Å, which one defect couldn't do to a wide boundary, so that barrier may depend on the cell's width.", "r²SCAN": 0.08, "PBEsol": 0.08, "RPBE": 0.03}, {"member": "Ru", "r²SCAN": -0.7, "PBEsol": -0.78, "RPBE": -0.82}, {"member": "Pd", "note": "For Pd as an interstitial, or on a site beside an interstitial Cu atom, at the boundary: in this narrow cell it can travel through its periodic image, by a closed row of displaced atoms or by leaving a part of itself behind, which is no lone defect's route. Such forms, and the hops whose proposed paths do so, were set aside. ", "r²SCAN": -0.46, "PBEsol": -0.51, "RPBE": -0.45}, {"member": "Ag", "r²SCAN": -0.27, "PBEsol": -0.25, "RPBE": -0.25}, {"member": "In", "r²SCAN": -0.23, "PBEsol": -0.24, "RPBE": -0.2}, {"member": "Ta", "note": "For Ta in place of Cu, with one Cu vacancy, at the boundary: its highest hop along [-111] moves 4 atoms at once, by 9.1 Å in all, in a cell only 9.8 Å wide, so its barrier may depend on that width.", "r²SCAN": -0.07, "PBEsol": -0.05, "RPBE": -0.16}], "agreement": {"margin": 0.05, "PBEsol against r²SCAN": {"on_each_member's_sign": {"agree": 20, "disagree": 0, "too_close_to_tell": 2}, "on_each_pair's_order": {"agree": 185, "disagree": 1, "too_close_to_tell": 45}, "mean_difference": -0.0268, "mean_absolute_difference_as_percent_of_the_mean_size": 12.3, "mean_absolute_difference_in_changes_between_members_as_percent_of_their_mean_size": 22.6}, "RPBE against r²SCAN": {"on_each_member's_sign": {"agree": 20, "disagree": 0, "too_close_to_tell": 2}, "on_each_pair's_order": {"agree": 189, "disagree": 1, "too_close_to_tell": 41}, "mean_difference": 0.0295, "mean_absolute_difference_as_percent_of_the_mean_size": 16.0, "mean_absolute_difference_in_changes_between_members_as_percent_of_their_mean_size": 24.1}}}, {"quantity": "activation energy of that mover's dilute flux in the easiest direction less the perfect crystal's, in eV (with the segregation energy counted)", "methods_and_checks": [{"for": ["H", "C", "N", "O", "Mg", "Al", "Si", "P", "S", "Cl", "Ti", "Ni", "Zn", "Zr", "Ru", "Pd", "Ag", "In", "Ta"], "about": "r²SCAN forms and saddles in the DFT code, from a learned potential's search, with the other methods as single points on those structures, scaled to their own lattices. They're at 0 K, with one defect in a small periodic cell. Each activation energy counts from the lowest state in its own cell, so a boundary that binds the mover can have a higher one than the crystal and still carry more. H, B, C, N and O were made to travel only as interstitials. This sort missed its lab check, of activation energies in metals. Differences between guests in one metal were off by 0.41 eV, or 148% of their measured size. Differences between metals' self-diffusion were off by 0.50 eV, or 54% of their measured size. Most guests' measurements are of the triple product, which includes segregation, and were compared with the route's top over the guest in the perfect crystal. The median of three of our higher-energy boundaries stood for a polycrystal. Each was taken in its easiest direction, though a real polycrystal needs the harder ones too."}, {"for": ["Mn", "Co"], "about": "r²SCAN forms and saddles in the DFT code, from a learned potential's search, with the other methods as single points on those structures, scaled to their own lattices. They're at 0 K, with one defect in a small periodic cell. Each activation energy counts from the lowest state in its own cell, so a boundary that binds the mover can have a higher one than the crystal and still carry more. H, B, C, N and O were made to travel only as interstitials. This sort missed its lab check, of activation energies in metals. Differences between guests in one metal were off by 0.41 eV, or 148% of their measured size. Differences between metals' self-diffusion were off by 0.50 eV, or 54% of their measured size. Most guests' measurements are of the triple product, which includes segregation, and were compared with the route's top over the guest in the perfect crystal. The median of three of our higher-energy boundaries stood for a polycrystal. Each was taken in its easiest direction, though a real polycrystal needs the harder ones too."}], "members": [{"member": "H", "r²SCAN": -0.38, "PBEsol": -0.42, "RPBE": -0.3}, {"member": "C", "r²SCAN": -1.18, "PBEsol": -1.19, "RPBE": -0.96}, {"member": "N", "r²SCAN": -1.26, "PBEsol": -1.25, "RPBE": -0.96}, {"member": "O", "r²SCAN": -1.19, "PBEsol": -1.19, "RPBE": -0.98}, {"member": "Mg", "r²SCAN": -1.02, "PBEsol": -1.05, "RPBE": -0.86}, {"member": "Al", "r²SCAN": -0.65, "PBEsol": -0.69, "RPBE": -0.55}, {"member": "Si", "r²SCAN": -0.91, "PBEsol": -0.88, "RPBE": -0.81}, {"member": "P", "r²SCAN": -1.08, "PBEsol": -1.12, "RPBE": -0.94}, {"member": "S", "note": "For S as an interstitial, or on a site beside an interstitial Cu atom, at the boundary: its highest hop along [-111] moves 4 atoms at once, by 8.5 Å in all, in a cell only 9.8 Å wide, so its barrier may depend on that width.", "r²SCAN": -1.28, "PBEsol": -1.31, "RPBE": -1.11}, {"member": "Cl", "r²SCAN": -1.46, "PBEsol": -1.35, "RPBE": -1.23}, {"member": "Ti", "r²SCAN": -0.8, "PBEsol": -0.8, "RPBE": -0.6}, {"member": "Mn", "r²SCAN": -0.79, "PBEsol": -0.69, "RPBE": -0.58}, {"member": "Co", "r²SCAN": -0.6, "PBEsol": -0.85, "RPBE": -0.64}, {"member": "Ni", "r²SCAN": -0.93, "PBEsol": -0.92, "RPBE": -0.8}, {"member": "Zn", "note": "For Zn as an interstitial, or on a site beside an interstitial Cu atom, at the boundary: its highest hop along [-111] moves 5 atoms at once, by 9.1 Å in all, in a cell only 9.8 Å wide, so its barrier may depend on that width.", "r²SCAN": -0.75, "PBEsol": -0.77, "RPBE": -0.62}, {"member": "Zr", "note": "For Zr as an interstitial, or on a site beside an interstitial Cu atom, at the boundary: at its highest point in either direction the two sides have sheared by 0.4 Å, which one defect couldn't do to a wide boundary, so that barrier may depend on the cell's width.", "r²SCAN": -1.32, "PBEsol": -1.31, "RPBE": -1.09}, {"member": "Ru", "r²SCAN": -0.82, "PBEsol": -0.91, "RPBE": -0.81}, {"member": "Pd", "note": "For Pd as an interstitial, or on a site beside an interstitial Cu atom, at the boundary: in this narrow cell it can travel through its periodic image, by a closed row of displaced atoms or by leaving a part of itself behind, which is no lone defect's route. Such forms, and the hops whose proposed paths do so, were set aside. ", "r²SCAN": -0.79, "PBEsol": -0.82, "RPBE": -0.68}, {"member": "Ag", "r²SCAN": -0.91, "PBEsol": -0.86, "RPBE": -0.78}, {"member": "In", "r²SCAN": -1.15, "PBEsol": -1.18, "RPBE": -0.98}, {"member": "Ta", "note": "For Ta in place of Cu, with one Cu vacancy, at the boundary: its highest hop along [-111] moves 4 atoms at once, by 9.1 Å in all, in a cell only 9.8 Å wide, so its barrier may depend on that width.", "r²SCAN": -0.88, "PBEsol": -0.87, "RPBE": -0.73}], "agreement": {"margin": 0.05, "PBEsol against r²SCAN": {"on_each_member's_sign": {"agree": 21, "disagree": 0}, "on_each_pair's_order": {"agree": 173, "disagree": 2, "too_close_to_tell": 35}, "mean_difference": -0.0133, "mean_absolute_difference_as_percent_of_the_mean_size": 4.7, "mean_absolute_difference_in_changes_between_members_as_percent_of_their_mean_size": 22.6}, "RPBE against r²SCAN": {"on_each_member's_sign": {"agree": 21, "disagree": 0}, "on_each_pair's_order": {"agree": 169, "disagree": 2, "too_close_to_tell": 39}, "mean_difference": 0.15, "mean_absolute_difference_as_percent_of_the_mean_size": 16.0, "mean_absolute_difference_in_changes_between_members_as_percent_of_their_mean_size": 27.8}}}]}